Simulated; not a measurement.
{"material": "P6/mmm LaCu₂(10-10) on R3m InGaZnO₄(11-20)", "family": "metals on semiconductors and insulators", "design": {"substrate": "InGaZnO4", "film": "LaCu2", "fit": 1}, "method": "One abrupt interface between two stoichiometric slabs in vacuum, at 0 K, with the film strained to the substrate. Indices are on the axes of each space group's standard setting. Each crystal was relaxed beforehand in r²SCAN+rVV10 in VASP. The learned potential PET-MAD ranked its faces and endings, and with D3 chose the arrangement, and but for magnetic metals and some other magnets set the film's thinning and inner displacements and each slab's far face, which DFT holds as they are. r²SCAN+rVV10 in our DFT code (PAW, 480 eV, dipole correction) relaxed up to 6 Å on each side of the interface, and the same atoms of each slab alone, for up to three pairs of endings. The values are those of the pair with the highest work of separation less the cost of its two cuts, which is the potential's less what the bare slabs gain in DFT. Band edges are those of the unstrained bulk crystals in HSE06, plus any spin–orbit shift from r²SCAN in VASP, lined up by the atoms' potentials in each slab's middle, and followed to the interface along any field there.", "check_against_measurements": {"summary": "The barriers were compared with published measurements on 249 pairs, whatever face was measured and with a pair's two barriers related by its measured gap, and were 0.45 eV off for electrons and 0.53 for holes (root mean square), with the largest misses on wide gaps. Their differences between two substrates under one metal beat predicting none, though for electrons only narrowly without the gaps of over 5 eV, but those between two metals on one substrate didn't: they were 0.44 eV off against 0.38, though 70% of those measured at 0.2 eV or more had the right sign. The works were compared with those of 62 pairs, mostly from liquid drops on ceramics or glass and then raised by 28% (the median by which the solid metals' calculated surface energies exceed their liquids' measured surface tensions), and were 0.76 J/m² too high on average, most of all on nitrides, SiC and diamond, and their differences were worse than predicting none (1.04 against 0.54 J/m²). The dipole is unchecked. Where two metals' barriers were calculated to differ by 0.65 eV or more, the measured difference was typically a third of that, so a ranking of metals is the calculation's, and may not hold in real contacts. The 25 electron barriers that were calculated at 0.6 eV or less, with 1.5 eV or more for holes, were 0.5 eV too low on average. About a fifth of the library was added after this comparison: most of its magnets, ordered alloys and semimetals, every crystal of over 24 atoms, and those with Pr, Nd or a noble gas. Eleven electron barriers with those metals, seven of them Cr's, were then 0.77 eV off, or 0.43 without Cr on BN, which was 2.2 eV too low. Three more were stopped unfinished.", "properties": {"electron barrier": {"bar": "missed, with an error in a change of substrate of 0.63 eV, against a bar of 0.40 and 1.31 for predicting no change", "least_change_taken_as_resolved": "0.65 eV"}, "hole barrier": {"bar": "missed, with an error in a change of substrate of 0.80 eV, against a bar of 0.40 and 1.71 for predicting no change", "least_change_taken_as_resolved": "0.8 eV"}}, "failed": {"a barrier's change between two metals on one substrate": "an error of 0.44 eV, against a bar of 0.40 and 0.38 for predicting no change", "work of separation": "an error in a change of 1.04 J/m², against a bar of 0.45 and 0.54 for predicting no change"}}, "known_limit": "Against measurements of liquid metals on crystals with a gap, this method's works of separation did worse than predicting no change. They are those of ideal, clean faces, and can be many times the measured ones, above all on diamond, SiC and nitrides. Our DFT code often warns that a k-mesh, which is shifted off Γ, lacks the crystal's symmetry. For 107 bulk crystals with that warning, the HSE06 gaps were within 0.1 eV of VASP's. Its effect on the slabs is untested.", "warnings": ["InGaZnO₄ is a small ordered cell, which stands for a crystal whose mixed atoms are usually disordered. Its gap and band edges may differ from a random one's by a few tenths of an eV.", "Nothing tests how far the two crystals would react in time, or whether this interface could be grown. Other faces, endings or oxygen contents can give very different values."], "caution": "Some of these results are doubtful; see the notes after them.", "substrate": {"formula": "InGaZnO4", "space_group": "R3m", "lattice_lengths_A": [3.31, 3.31, 25.721], "face": "(11-20)", "cells_in_the_ending": 1, "outer_planes_before_relaxing": "InGaZnO₄, InGaZnO₄ at 1.7 Å", "on_the_relaxed_bare_face": "each element's outermost atom lies at a depth of 0.0 Å for O, 0.3 Å for In, 0.3 Å for Ga and 0.4 Å for Zn", "hse06_gap_eV": 2.99, "r2scan_rvv10_gap_without_spin_orbit_coupling_eV": 1.71, "spin_orbit_coupling_included": true, "bare_ionisation_energy_eV": 7.15, "bare_electron_affinity_eV": 4.16}, "film": {"formula": "LaCu2", "space_group": "P6/mmm", "lattice_lengths_A": [4.283, 4.283, 3.848], "face": "(10-10)", "cells_in_the_ending": 1, "outer_planes_before_relaxing": "La, Cu at 1.2 Å, Cu at 2.5 Å", "on_the_relaxed_bare_face": "each element's outermost atom lies at a depth of 0.0 Å for La and 1.0 Å for Cu", "note": "The lattice lengths are the unstrained crystal's, and the bare levels the strained film's.", "bare_work_function_eV": 2.82}, "fit": "3 cells of LaCu₂(10-10) on 1 of InGaZnO₄(11-20), with [1-213] along [1-100], in 49.2 Å² and 113 atoms; the film is strained by +0.0% and −0.5% in the plane and +0.4% along its normal", "values": {"electron_barrier_eV": 0.11, "hole_barrier_eV": 2.88, "work_of_separation_J_per_m2": 2.76, "shortest_distance_across_A": 2.18, "interface_dipole_eV": -1.45}, "standard_errors": {"electron_barrier_eV": 0.2, "hole_barrier_eV": 0.2, "interface_dipole_eV": 0.2}, "definitions": {"electron_barrier_eV": "The substrate's conduction edge less the Fermi level.", "hole_barrier_eV": "The Fermi level less the substrate's valence edge.", "work_of_separation_J_per_m2": "The energy to part the interface into two relaxed slabs, with the film still strained.", "shortest_distance_across_A": "The shortest distance between an atom of the substrate and one of the film.", "interface_dipole_eV": "How far joining raises the film's levels against the substrate's, from where a common vacuum level puts them.", "standard_errors": "Rough allowances for tied endings, a field in a slab, charge in r²SCAN's bands or a semimetal's gap on the k-mesh. They aren't statistical, and leave out the method's own error."}, "search": ["the learned potential PET-MAD, with D3's dispersion, relaxed 30 placings of 3 pairs of endings, and has a work of separation of 2.89 J/m² for this one", "InGaZnO₄ ends, before relaxing and in one cell of its face, in InGaZnO₄, InGaZnO₄ at 1.7 Å", "LaCu₂ ends, before relaxing and in one cell of its face, in La, Cu at 1.2 Å, Cu at 2.5 Å"], "other_endings": ["in the same DFT with LaCu₂ ending in Cu, La at 1.2 Å, Cu at 2.5 Å, which ranks 0.62 J/m² behind: electron barrier −0.05 eV, hole barrier 3.04 eV, dipole −0.04 eV and work of separation 2.06 J/m², with a bare work function of 4.06 eV for LaCu₂ and Cu–O nearest across (its joined cell's furthest atom, of Cu, moved 0.93 Å; less sure, for charge in r²SCAN's own bands and a negative barrier)", "in the same DFT with LaCu₂ ending in Cu, Cu at 1.2 Å, La at 2.5 Å, which ranks 1.18 J/m² behind: electron barrier 0.12 eV, hole barrier 2.87 eV, dipole −0.16 eV and work of separation 1.58 J/m², with a bare work function of 4.12 eV for LaCu₂ and Cu–O nearest across (its joined cell's furthest atom, of O, moved 0.34 Å; less sure, for charge in r²SCAN's own bands)"], "bonding": "shortest distance across 2.18 Å (La–O, the film's atom first); contacts within 1.17 times their covalent radii and 0.7 Å of both atoms' shortest: La–O 8.1 per nm² at 2.18–2.31 Å, Cu–Ga 2.0 per nm² at 2.87 Å, Cu–Zn 2.0 per nm² at 2.89 Å, Cu–In 2.0 per nm² at 2.99 Å", "structure": {"cell_A": [[5.733, 0.0, 0.0], [1.911, 8.574, 0.0], [0.0, 0.0, 46.08]], "symbols": "Zn In Ga O O O O Zn In Ga O O O O Zn In Ga O O O O Zn In Ga O O O O Zn In Ga O O O O Zn In Ga O O O O Zn In Ga O O O O Zn In Ga O O O O Zn In Ga O O O O Zn In Ga O O O O Zn In Ga O O O O Cu Cu La Cu Cu La Cu Cu La Cu Cu La Cu Cu La Cu Cu La Cu Cu La Cu Cu La Cu Cu La Cu Cu La Cu Cu La Cu Cu La", "substrate_atoms": 77, "positions_from_the_learned_potential_A": [[0.37, 0.28, 7.47], [1.93, 3.44, 7.36], [3.63, 6.02, 7.37], [1.78, 5.73, 7.25], [3.84, 7.83, 7.13], [3.89, 4.18, 7.1], [6.05, 2.14, 7.21], [4.83, 8.57, 8.76], [4.8, 3.05, 8.77], [6.66, 6.09, 8.86], [4.77, 6.1, 8.92], [6.76, 8.07, 8.74], [6.61, 4.14, 9.09], [2.91, 2.0, 8.77], [1.93, 8.55, 10.52], [1.91, 2.96, 10.53], [3.82, 6.05, 10.54], [1.92, 6.18, 10.51], [3.87, 8.07, 10.47], [3.79, 4.1, 10.5], [5.71, 1.94, 10.5], [2.87, 0.01, 12.16], [4.78, 3.03, 12.16], [6.69, 6.06, 12.16], [4.78, 6.07, 12.16], [6.69, 8.02, 12.16], [0.96, 4.11, 12.16], [2.87, 1.97, 12.16], [5.73, 0.01, 13.82], [1.91, 3.03, 13.82], [3.82, 6.06, 13.82], [1.91, 6.07, 13.82], [3.82, 8.02, 13.82], [3.82, 4.11, 13.82], [5.73, 1.97, 13.82], [2.87, 0.01, 15.47], [4.78, 3.03, 15.47], [6.69, 6.06, 15.47], [4.78, 6.07, 15.47], [6.69, 8.02, 15.47], [0.96, 4.11, 15.47], [2.87, 1.97, 15.47], [5.73, 0.01, 17.13], [1.91, 3.03, 17.13], [3.82, 6.06, 17.13], [1.91, 6.07, 17.13], [3.82, 8.02, 17.13], [3.82, 4.11, 17.13], [5.73, 1.97, 17.13], [2.87, 0.01, 18.78], [4.78, 3.03, 18.78], [6.69, 6.06, 18.78], [4.78, 6.07, 18.78], [6.69, 8.02, 18.78], [0.96, 4.11, 18.78], [2.87, 1.97, 18.78], [1.91, 8.55, 20.44], [1.91, 3.03, 20.41], [3.83, 6.06, 20.44], [1.91, 6.08, 20.44], [3.82, 8.02, 20.44], [3.82, 4.11, 20.43], [5.74, 1.95, 20.41], [4.77, 8.57, 22.05], [4.79, 3.01, 22.01], [6.71, 6.04, 22.08], [4.8, 6.1, 22.12], [6.68, 8.02, 22.14], [0.96, 4.09, 22.09], [2.87, 1.97, 22.09], [7.45, 8.56, 23.85], [1.93, 3.04, 23.73], [3.98, 6.0, 23.86], [2.03, 5.99, 23.66], [3.74, 8.11, 23.69], [3.95, 4.06, 23.7], [5.69, 1.92, 23.64], [1.87, 2.98, 38.98], [3.46, 1.55, 37.92], [0.59, 1.55, 36.7], [6.0, 4.41, 35.47], [1.86, 2.98, 34.24], [4.73, 2.98, 32.99], [1.86, 2.98, 31.75], [3.48, 1.57, 30.52], [0.62, 1.56, 29.27], [5.92, 4.36, 28.04], [1.92, 3.03, 26.71], [4.81, 2.93, 25.53], [4.42, 5.84, 38.98], [6.01, 4.41, 37.92], [3.14, 4.41, 36.7], [2.82, 7.27, 35.47], [4.41, 5.84, 34.24], [1.54, 5.84, 32.99], [4.41, 5.84, 31.75], [5.99, 4.4, 30.52], [3.12, 4.4, 29.27], [2.82, 7.28, 28.09], [4.31, 5.83, 26.66], [1.41, 5.89, 25.82], [5.05, 0.12, 38.98], [2.82, 7.27, 37.92], [5.69, 7.27, 36.7], [3.46, 1.56, 35.47], [5.05, 0.13, 34.24], [2.18, 0.13, 32.99], [5.05, 0.13, 31.75], [2.82, 7.27, 30.54], [5.68, 7.26, 29.32], [3.56, 1.6, 28.04], [5.14, 0.12, 26.66], [2.3, 0.09, 25.76]], "relaxed_positions_A": [[0.37, 0.28, 7.47], [1.93, 3.44, 7.36], [3.63, 6.02, 7.37], [1.78, 5.73, 7.25], [3.84, 7.83, 7.13], [3.89, 4.18, 7.1], [6.05, 2.14, 7.21], [4.83, 8.57, 8.76], [4.8, 3.05, 8.77], [6.66, 6.09, 8.86], [4.77, 6.1, 8.92], [6.76, 8.07, 8.74], [6.61, 4.14, 9.09], [2.91, 2.0, 8.77], [1.93, 8.55, 10.52], [1.91, 2.96, 10.53], [3.82, 6.05, 10.54], [1.92, 6.18, 10.51], [3.87, 8.07, 10.47], [3.79, 4.1, 10.5], [5.71, 1.94, 10.5], [2.87, 0.01, 12.16], [4.78, 3.03, 12.16], [6.69, 6.06, 12.16], [4.78, 6.07, 12.16], [6.69, 8.02, 12.16], [0.96, 4.11, 12.16], [2.87, 1.97, 12.16], [5.73, 0.01, 13.82], [1.91, 3.03, 13.82], [3.82, 6.06, 13.82], [1.91, 6.07, 13.82], [3.82, 8.02, 13.82], [3.82, 4.11, 13.82], [5.73, 1.97, 13.82], [2.87, 0.01, 15.47], [4.78, 3.03, 15.47], [6.69, 6.06, 15.47], [4.78, 6.07, 15.47], [6.69, 8.02, 15.47], [0.96, 4.11, 15.47], [2.87, 1.97, 15.47], [5.73, 0.01, 17.13], [1.91, 3.03, 17.13], [3.82, 6.06, 17.13], [1.91, 6.07, 17.13], [3.82, 8.02, 17.13], [3.82, 4.11, 17.13], [5.73, 1.97, 17.13], [2.87, 0.01, 18.78], [4.78, 3.03, 18.78], [6.69, 6.06, 18.78], [4.78, 6.07, 18.78], [6.69, 8.02, 18.78], [0.96, 4.11, 18.78], [2.87, 1.97, 18.78], [1.9, 8.56, 20.45], [1.91, 3.03, 20.42], [3.83, 6.06, 20.45], [1.91, 6.08, 20.43], [3.81, 8.02, 20.42], [3.82, 4.11, 20.42], [5.74, 1.95, 20.4], [4.76, 8.57, 22.05], [4.79, 3.01, 22.01], [6.71, 6.04, 22.09], [4.79, 6.1, 22.11], [6.68, 8.02, 22.13], [0.97, 4.08, 22.08], [2.86, 1.98, 22.09], [7.41, 8.55, 23.88], [1.92, 3.04, 23.74], [3.98, 6.0, 23.87], [2.02, 5.98, 23.66], [3.71, 8.13, 23.67], [3.95, 4.06, 23.69], [5.69, 1.92, 23.62], [1.88, 2.97, 39.01], [3.47, 1.53, 37.96], [0.61, 1.54, 36.74], [6.02, 4.4, 35.5], [1.87, 2.97, 34.27], [4.74, 2.97, 33.03], [1.87, 2.97, 31.79], [3.47, 1.54, 30.55], [0.62, 1.55, 29.3], [5.94, 4.35, 28.07], [1.92, 3.01, 26.73], [4.81, 2.91, 25.5], [4.43, 5.82, 39.01], [6.02, 4.39, 37.96], [3.15, 4.39, 36.74], [2.83, 7.26, 35.5], [4.42, 5.83, 34.27], [1.56, 5.83, 33.03], [4.42, 5.83, 31.79], [6.01, 4.39, 30.54], [3.14, 4.38, 29.29], [2.84, 7.26, 28.13], [4.32, 5.79, 26.71], [1.42, 5.89, 25.82], [5.07, 0.11, 39.01], [2.84, 7.25, 37.96], [5.7, 7.25, 36.74], [3.47, 1.54, 35.5], [5.06, 0.11, 34.27], [2.19, 0.11, 33.03], [5.06, 0.11, 31.79], [2.83, 7.26, 30.58], [5.7, 7.26, 29.36], [3.53, 1.58, 28.07], [5.14, 0.12, 26.74], [2.3, 0.06, 25.74]], "largest_force_eV_per_A": 0.038}, "notes_on_the_results": {"warnings": ["The Fermi level has reached r²SCAN's own conduction band, whose carriers hold it back, so the barriers are less sure. The edges are read just behind the relaxed atoms."]}, "run_times": ["structure search with the learned potential PET-MAD and D3 (113 atoms): 346 s on 16 vCPUs (AMD EPYC).", "r²SCAN+rVV10 potentials and edges of a bulk crystal in our DFT code (7 atoms): 7 s on 16 vCPUs (AMD EPYC).", "HSE06 band edges of a bulk crystal in our DFT code (7 atoms): 10 s on 16 vCPUs (AMD EPYC).", "r²SCAN+rVV10 relaxation of a slab in our DFT code, 6 runs (36 to 113 atoms): 34 to 513 s each on 16 vCPUs (AMD EPYC, Intel Xeon).", "r²SCAN+rVV10 single point of a slab in our DFT code, 6 runs (36 to 113 atoms): 93 to 303 s each on 16 vCPUs (AMD EPYC, Intel Xeon).", "r²SCAN+rVV10 relaxation of a slab in our DFT code (113 atoms): 822 s on 16 vCPUs (Intel Xeon).", "r²SCAN+rVV10 single point of a slab in our DFT code (113 atoms): 1,528 s on 16 vCPUs (AMD EPYC)."]}